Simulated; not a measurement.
{"material": "Pnma LaGaO₃(100) on F-43m CdTe(110)", "family": "junctions of semiconductors and insulators", "design": {"substrate": "CdTe", "film": "LaGaO3", "fit": 1}, "method": "One abrupt interface between two stoichiometric slabs in vacuum, at 0 K, with the film strained to the substrate. Each crystal was relaxed beforehand in r²SCAN+rVV10 in VASP. The learned potential PET-MAD ranked its faces and endings, and with D3 chose the arrangement, and but for a ferromagnet set the film's thinning and inner displacements and each slab's far face, which DFT holds as they are. r²SCAN+rVV10 in our DFT code (PAW, 480 eV, dipole correction) relaxed up to 6 Å on each side of the interface, and the same atoms of each slab alone, for up to three pairs of endings. The values are those of the pair with the highest work of separation less what its two cuts cost in the potential. Band edges are those of the unstrained bulk crystals in HSE06, plus any spin–orbit shift from r²SCAN in VASP, lined up by the atoms' potentials in each slab's middle, and followed to the interface along any field there.", "check_against_measurements": {"summary": "The valence offsets were compared with published measurements on 103 pairs, whatever face was measured, and the conduction offsets on 40, many of them derived from measured gaps. They were 0.91 and 0.93 eV off (root mean square). Half of the valence offsets were within 0.38 eV, but 19 missed by over 1 eV, and the worst by 3.9 eV. Sorted afterwards, those with a face that is said to be made neutral by a partly filled plane, or with a warning of a field, did no better than predicting no change, and those with a gap of over 6 eV were about 1.2 eV off. The work and the dipole are unchecked. About a fifth of the library was added after this comparison: most of its magnets, ordered alloys and semimetals, every crystal of over 24 atoms, and those with Pr, Nd or a noble gas.", "properties": {"valence offset": {"bar": "missed, with a mean error in a change of 0.92 eV, against a bar of 0.35 and 1.76 for predicting no change", "least_change_taken_as_resolved": "0.95 eV"}, "conduction offset": {"bar": "missed, with a mean error in a change of 0.70 eV, against a bar of 0.35 and 1.42 for predicting no change", "least_change_taken_as_resolved": "0.95 eV"}}}, "known_limit": "An outer plane is only partly filled on LaGaO₃(100) (which keeps O₂ of a plane of O₄). Such a face's bare levels may be far from a real surface's, and so may the line-up where the crystals hardly bond. The comparison with measurements didn't count these among its partly filled polar planes. Where a line on other endings gives only their values, their warnings weren't printed. Such an ending may have a field, charge in its bands, next to no gap or rearranged atoms, as about half of those in a test of junctions did. Our DFT code often warns that a k-mesh, which is shifted off Γ, lacks the crystal's symmetry. For 107 bulk crystals with that warning, the HSE06 gaps were within 0.1 eV of VASP's. Its effect on the slabs is untested.", "warnings": ["Nothing tests whether the two crystals would react, or whether this interface could be grown. Other faces, endings or oxygen contents can give very different values."], "substrate": {"formula": "CdTe", "space_group": "F-43m", "lattice_lengths_A": [6.527, 6.527, 6.527], "face": "(110)", "cells_in_the_ending": 1, "outer_planes_before_relaxing": "CdTe, CdTe at 2.3 Å", "hse06_gap_eV": 1.29, "spin_orbit_coupling_included": true, "bare_ionisation_energy_eV": 5.45, "bare_electron_affinity_eV": 4.16}, "film": {"formula": "LaGaO3", "space_group": "Pnma", "lattice_lengths_A": [5.491, 7.771, 5.51], "face": "(100)", "cells_in_the_ending": 1, "outer_planes_before_relaxing": "O₂, La₂Ga₂O₂ at 1.5 Å, O₄ at 2.9 Å", "hse06_gap_eV": 5.5, "spin_orbit_coupling_included": true, "bare_ionisation_energy_eV": 7.52, "bare_electron_affinity_eV": 2.01}, "fit": "2 cells of LaGaO₃(100) on 3 of CdTe(110), with [010] along [1-1-2], in 90.4 Å² and 200 atoms; the film is strained by +2.9% and +2.6% in the plane and −1.9% along its normal", "values": {"valence_offset_eV": -2.42, "conduction_offset_eV": 1.79, "work_of_separation_J_per_m2": 0.68, "shortest_distance_across_A": 2.21, "interface_dipole_eV": -0.36, "alignment": "straddling (type I), with the lower conduction edge in CdTe and the higher valence edge in CdTe"}, "standard_errors": {}, "definitions": {"valence_offset_eV": "The film's valence edge less the substrate's.", "conduction_offset_eV": "The film's conduction edge less the substrate's.", "work_of_separation_J_per_m2": "The energy to part the interface into two relaxed slabs, with the film still strained.", "shortest_distance_across_A": "The shortest distance between an atom of the substrate and one of the film.", "interface_dipole_eV": "How far joining raises the film's levels against the substrate's, from where a common vacuum level puts them."}, "search": ["the learned potential PET-MAD, with D3's dispersion, relaxed 48 placings of 2 pairs of endings, and has a work of separation of 0.70 J/m² for this one", "CdTe ends, before relaxing and in one cell of its face, in CdTe, CdTe at 2.3 Å", "LaGaO₃ ends, before relaxing and in one cell of its face, in O₂, La₂Ga₂O₂ at 1.5 Å, O₄ at 2.9 Å"], "other_endings": ["in the same DFT with LaGaO₃ ending in O₂, La₂Ga₂O₂ at 1.2 Å, O₄ at 2.6 Å, which ranks 0.18 J/m² behind: valence offset −2.41 eV, conduction offset +1.81 eV, dipole −0.40 eV and work of separation 0.49 J/m²"], "bonding": "shortest distance across 2.21 Å (O–Cd, the film's atom first); contacts within 1.17 times their covalent radii and 0.7 Å of both atoms' shortest: O–Cd 3.3 per nm² at 2.21–2.24 Å, Ga–Te 1.1 per nm² at 3.04 Å, La–Te 3.3 per nm² at 3.27–3.63 Å", "structure": {"cell_A": [[4.615, 6.527, 0.0], [-9.23, 6.527, 0.0], [0.0, 0.0, 56.0]], "symbols": "Cd Te Cd Te Cd Te Cd Te Cd Te Cd Te Cd Te Cd Te Cd Te Cd Te Cd Te Cd Te Cd Te Cd Te Cd Te Cd Te Cd Te Cd Te Cd Te Cd Te Cd Te Cd Te Cd Te Cd Te Cd Te Cd Te Cd Te Cd Te Cd Te Cd Te O O La O Ga Ga O La O O O O La O Ga Ga O La O O O O La O Ga Ga O La O O O O La O Ga Ga O La O O O O La O Ga Ga O La O O O O La O Ga Ga O La O O O O La O Ga Ga O La O O O O La O Ga Ga O La O O O O La O Ga Ga O La O O O O La O Ga Ga O La O O O O La O Ga Ga O La O O O O La O Ga Ga O La O O O O La O Ga Ga O La O O O O La O Ga Ga O La O O", "substrate_atoms": 60, "positions_from_the_learned_potential_A": [[-2.31, 10.26, 8.27], [-4.62, 11.57, 7.46], [-4.62, 6.46, 9.88], [-2.31, 8.11, 10.01], [-2.31, 9.79, 12.28], [-4.62, 11.42, 12.28], [-4.62, 13.05, 14.58], [-2.31, 8.16, 14.58], [-2.31, 9.79, 16.89], [-4.62, 11.42, 16.89], [-4.62, 6.53, 19.2], [-2.31, 8.16, 19.2], [-2.31, 9.79, 21.51], [-4.62, 11.42, 21.51], [-4.62, 6.53, 23.81], [-2.31, 8.16, 23.81], [-2.14, 9.89, 26.0], [-4.52, 11.42, 26.12], [-4.59, 7.18, 28.12], [-1.97, 8.03, 28.04], [2.3, 3.73, 8.27], [-0.0, 5.04, 7.46], [-4.62, 12.99, 9.88], [-6.93, 8.11, 10.01], [2.31, 3.26, 12.28], [0.0, 4.9, 12.28], [0.0, 6.53, 14.58], [-6.92, 8.16, 14.58], [2.31, 3.26, 16.89], [0.0, 4.9, 16.89], [0.0, 0.0, 19.2], [-6.92, 8.16, 19.2], [-6.92, 9.79, 21.51], [0.0, 4.9, 21.51], [0.0, 0.0, 23.81], [-6.92, 8.16, 23.81], [2.34, 3.35, 26.05], [-0.09, 4.71, 25.96], [0.11, 0.22, 28.18], [-7.0, 8.62, 28.58], [-2.31, 3.73, 8.27], [-4.62, 5.04, 7.46], [-0.0, 6.46, 9.88], [2.3, 8.11, 10.01], [-2.31, 3.26, 12.28], [-4.62, 4.9, 12.28], [-4.62, 6.53, 14.58], [2.31, 8.16, 14.58], [-2.31, 3.26, 16.89], [-4.62, 4.9, 16.89], [0.0, 6.53, 19.2], [2.31, 8.16, 19.2], [-2.31, 3.26, 21.51], [-4.62, 4.9, 21.51], [0.0, 6.53, 23.81], [2.31, 8.16, 23.81], [-2.45, 3.14, 26.25], [-4.57, 5.05, 26.23], [0.07, 6.09, 28.36], [2.2, 8.0, 28.57], [-2.81, 6.5, 48.54], [2.56, 7.5, 48.5], [-4.66, 5.44, 47.56], [-0.18, 6.96, 47.53], [-1.46, 5.57, 47.64], [1.25, 8.27, 47.5], [-1.73, 3.74, 47.62], [2.38, 5.33, 47.44], [0.19, 9.61, 46.75], [-2.24, 5.83, 45.95], [2.07, 7.62, 45.88], [0.43, 4.66, 46.09], [-2.27, 3.65, 44.94], [-1.78, 8.34, 44.82], [1.29, 3.62, 44.77], [3.49, 6.91, 44.73], [-0.23, 2.16, 44.86], [0.05, 6.75, 44.75], [-4.22, 3.02, 43.63], [-2.36, 5.75, 43.47], [2.31, 7.37, 43.29], [0.37, 4.59, 43.29], [-4.52, 5.22, 42.18], [-0.25, 7.09, 42.13], [-1.09, 5.25, 42.08], [1.22, 8.51, 42.08], [-1.92, 3.4, 42.04], [2.35, 5.27, 41.99], [0.13, 9.65, 40.88], [-2.54, 5.9, 40.88], [2.08, 7.53, 40.6], [0.13, 4.76, 40.59], [-2.27, 3.64, 39.48], [-1.92, 8.29, 39.43], [1.22, 3.62, 39.39], [3.53, 6.88, 39.39], [-0.25, 2.2, 39.34], [0.09, 6.86, 39.3], [0.37, 9.49, 38.18], [-2.3, 5.73, 38.19], [2.31, 7.37, 37.9], [0.37, 4.59, 37.9], [-4.52, 5.22, 36.79], [-0.25, 7.09, 36.74], [-1.09, 5.25, 36.7], [1.22, 8.51, 36.7], [-1.92, 3.4, 36.65], [2.35, 5.27, 36.6], [0.01, 9.65, 35.58], [-2.43, 5.85, 35.34], [2.06, 7.59, 35.13], [0.21, 4.68, 35.32], [-2.24, 3.64, 34.06], [-2.0, 8.31, 34.01], [1.18, 3.61, 33.98], [3.5, 6.86, 33.99], [-0.25, 2.19, 33.89], [0.05, 6.89, 33.94], [0.4, 9.33, 33.03], [-2.47, 5.96, 32.45], [2.41, 7.33, 32.27], [0.22, 4.72, 32.74], [-4.66, 5.21, 31.43], [-0.26, 7.11, 31.45], [-0.99, 5.19, 31.39], [1.05, 8.66, 31.31], [-2.0, 3.45, 31.51], [2.36, 5.1, 31.24], [-0.23, 9.71, 30.44], [0.2, 4.69, 30.04], [1.8, 3.24, 48.54], [-2.05, 10.76, 48.5], [-0.05, 2.17, 47.56], [-4.8, 10.22, 47.53], [-6.07, 8.83, 47.64], [-3.37, 11.53, 47.5], [-6.35, 7.01, 47.62], [-2.24, 8.59, 47.44], [-4.42, 12.87, 46.75], [-6.86, 9.09, 45.95], [-2.55, 10.88, 45.88], [-4.18, 7.92, 46.09], [-6.88, 6.92, 44.94], [2.83, 5.08, 44.82], [-3.33, 6.89, 44.77], [-1.12, 10.17, 44.73], [-4.85, 5.42, 44.86], [-4.56, 10.01, 44.75], [-8.83, 6.28, 43.63], [-6.97, 9.01, 43.47], [-2.3, 10.63, 43.29], [-4.25, 7.86, 43.29], [0.09, 1.96, 42.18], [-4.87, 10.36, 42.13], [-5.7, 8.51, 42.08], [-3.39, 11.77, 42.08], [-6.53, 6.66, 42.04], [-2.27, 8.53, 41.99], [-4.48, 12.92, 40.88], [-7.16, 9.16, 40.88], [-2.54, 10.79, 40.6], [-4.49, 8.02, 40.59], [-6.88, 6.9, 39.48], [2.7, 5.03, 39.43], [-3.39, 6.88, 39.39], [-1.09, 10.14, 39.39], [-4.87, 5.46, 39.34], [-4.52, 10.12, 39.3], [-4.25, 12.76, 38.18], [-6.91, 9.0, 38.19], [-2.3, 10.63, 37.9], [-4.25, 7.86, 37.9], [0.09, 1.96, 36.79], [-4.87, 10.36, 36.74], [-5.7, 8.51, 36.7], [-3.39, 11.77, 36.7], [-6.53, 6.66, 36.65], [-2.27, 8.53, 36.6], [-4.61, 12.94, 35.57], [-7.04, 9.09, 35.3], [-2.56, 10.86, 35.16], [-4.38, 7.95, 35.37], [-6.85, 6.89, 34.05], [2.65, 5.01, 33.99], [-3.44, 6.89, 34.01], [-1.1, 10.12, 34.02], [-4.85, 5.41, 33.99], [-4.56, 10.1, 33.96], [-4.28, 12.63, 32.99], [-7.16, 9.21, 32.3], [-2.27, 10.61, 32.39], [-4.63, 7.91, 32.87], [-0.12, 1.94, 31.32], [-4.8, 10.22, 31.39], [-5.64, 8.33, 31.3], [-3.55, 11.83, 31.44], [-6.69, 6.58, 31.46], [-2.24, 8.46, 31.25], [-4.74, 12.73, 30.31], [-4.3, 7.37, 30.32]], "relaxed_positions_A": [[-2.31, 10.26, 8.27], [-4.62, 11.57, 7.46], [-4.62, 6.46, 9.88], [-2.31, 8.11, 10.01], [-2.31, 9.79, 12.28], [-4.62, 11.42, 12.28], [-4.62, 13.05, 14.58], [-2.31, 8.16, 14.58], [-2.31, 9.79, 16.89], [-4.62, 11.42, 16.89], [-4.62, 6.53, 19.2], [-2.31, 8.16, 19.2], [-2.31, 9.79, 21.51], [-4.62, 11.42, 21.51], [-4.62, 6.53, 23.81], [-2.31, 8.16, 23.81], [-2.14, 9.89, 25.99], [-4.52, 11.42, 26.12], [-4.59, 7.22, 28.12], [-1.96, 8.03, 28.04], [2.3, 3.73, 8.27], [-0.0, 5.04, 7.46], [-4.62, 12.99, 9.88], [-6.93, 8.11, 10.01], [2.31, 3.26, 12.28], [0.0, 4.9, 12.28], [0.0, 6.53, 14.58], [-6.92, 8.16, 14.58], [2.31, 3.26, 16.89], [0.0, 4.9, 16.89], [0.0, 0.0, 19.2], [-6.92, 8.16, 19.2], [-6.92, 9.79, 21.51], [0.0, 4.9, 21.51], [0.0, 0.0, 23.81], [-6.92, 8.16, 23.81], [2.34, 3.36, 26.03], [-0.09, 4.7, 25.95], [0.09, 0.21, 28.19], [-7.0, 8.62, 28.57], [-2.31, 3.73, 8.27], [-4.62, 5.04, 7.46], [-0.0, 6.46, 9.88], [2.3, 8.11, 10.01], [-2.31, 3.26, 12.28], [-4.62, 4.9, 12.28], [-4.62, 6.53, 14.58], [2.31, 8.16, 14.58], [-2.31, 3.26, 16.89], [-4.62, 4.9, 16.89], [0.0, 6.53, 19.2], [2.31, 8.16, 19.2], [-2.31, 3.26, 21.51], [-4.62, 4.9, 21.51], [0.0, 6.53, 23.81], [2.31, 8.16, 23.81], [-2.47, 3.14, 26.24], [-4.57, 5.05, 26.24], [0.08, 6.06, 28.36], [2.19, 8.01, 28.56], [-2.81, 6.5, 48.54], [2.57, 7.5, 48.51], [-4.66, 5.44, 47.57], [-0.18, 6.96, 47.53], [-1.45, 5.57, 47.64], [1.25, 8.27, 47.5], [-1.73, 3.74, 47.62], [2.38, 5.33, 47.44], [0.2, 9.61, 46.75], [-2.24, 5.83, 45.95], [2.07, 7.62, 45.88], [0.44, 4.66, 46.1], [-2.26, 3.65, 44.94], [-1.78, 8.34, 44.82], [1.29, 3.62, 44.77], [3.5, 6.91, 44.73], [-0.23, 2.16, 44.87], [0.06, 6.75, 44.75], [-4.21, 3.02, 43.64], [-2.35, 5.75, 43.47], [2.32, 7.37, 43.29], [0.37, 4.59, 43.29], [-4.52, 5.22, 42.18], [-0.25, 7.09, 42.13], [-1.08, 5.25, 42.09], [1.23, 8.51, 42.09], [-1.91, 3.4, 42.04], [2.35, 5.27, 41.99], [0.14, 9.65, 40.88], [-2.54, 5.9, 40.88], [2.08, 7.52, 40.6], [0.13, 4.76, 40.59], [-2.26, 3.64, 39.48], [-1.91, 8.29, 39.43], [1.23, 3.62, 39.39], [3.53, 6.88, 39.39], [-0.25, 2.2, 39.35], [0.1, 6.85, 39.3], [0.37, 9.49, 38.18], [-2.29, 5.73, 38.19], [2.32, 7.37, 37.9], [0.37, 4.59, 37.9], [-4.52, 5.22, 36.79], [-0.25, 7.09, 36.74], [-1.08, 5.25, 36.7], [1.23, 8.51, 36.7], [-1.91, 3.4, 36.65], [2.35, 5.27, 36.6], [0.02, 9.65, 35.59], [-2.43, 5.84, 35.34], [2.06, 7.59, 35.14], [0.22, 4.69, 35.33], [-2.25, 3.64, 34.06], [-1.99, 8.31, 34.02], [1.18, 3.61, 33.98], [3.5, 6.87, 33.99], [-0.26, 2.19, 33.91], [0.06, 6.9, 33.95], [0.4, 9.33, 33.02], [-2.48, 5.95, 32.46], [2.4, 7.34, 32.29], [0.21, 4.72, 32.75], [-4.66, 5.21, 31.42], [-0.27, 7.1, 31.45], [-0.98, 5.19, 31.39], [1.06, 8.65, 31.31], [-2.0, 3.46, 31.51], [2.36, 5.1, 31.25], [-0.23, 9.7, 30.45], [0.22, 4.67, 30.06], [1.81, 3.24, 48.54], [-2.05, 10.76, 48.51], [-0.04, 2.17, 47.57], [-4.79, 10.22, 47.53], [-6.07, 8.83, 47.64], [-3.36, 11.53, 47.5], [-6.34, 7.01, 47.62], [-2.23, 8.59, 47.44], [-4.42, 12.87, 46.75], [-6.85, 9.09, 45.95], [-2.54, 10.88, 45.88], [-4.18, 7.92, 46.1], [-6.88, 6.92, 44.94], [2.84, 5.08, 44.82], [-3.32, 6.89, 44.77], [-1.12, 10.17, 44.73], [-4.84, 5.42, 44.87], [-4.56, 10.01, 44.75], [-8.83, 6.28, 43.64], [-6.97, 9.01, 43.47], [-2.3, 10.63, 43.29], [-4.24, 7.86, 43.29], [0.1, 1.96, 42.18], [-4.86, 10.36, 42.13], [-5.7, 8.51, 42.09], [-3.39, 11.77, 42.09], [-6.53, 6.66, 42.04], [-2.26, 8.53, 41.99], [-4.48, 12.92, 40.88], [-7.15, 9.16, 40.88], [-2.53, 10.79, 40.6], [-4.48, 8.02, 40.59], [-6.88, 6.9, 39.48], [2.7, 5.03, 39.43], [-3.39, 6.88, 39.39], [-1.08, 10.14, 39.39], [-4.86, 5.46, 39.35], [-4.52, 10.12, 39.3], [-4.24, 12.76, 38.18], [-6.91, 9.0, 38.19], [-2.3, 10.63, 37.9], [-4.24, 7.86, 37.9], [0.1, 1.96, 36.79], [-4.86, 10.36, 36.74], [-5.7, 8.51, 36.7], [-3.39, 11.77, 36.7], [-6.53, 6.66, 36.65], [-2.26, 8.53, 36.6], [-4.59, 12.94, 35.58], [-7.03, 9.09, 35.3], [-2.56, 10.85, 35.16], [-4.37, 7.96, 35.37], [-6.85, 6.88, 34.05], [2.66, 5.01, 33.99], [-3.44, 6.89, 34.01], [-1.1, 10.12, 34.02], [-4.86, 5.42, 34.0], [-4.56, 10.1, 33.97], [-4.28, 12.64, 32.99], [-7.17, 9.21, 32.32], [-2.28, 10.61, 32.39], [-4.63, 7.92, 32.88], [-0.11, 1.95, 31.32], [-4.8, 10.22, 31.4], [-5.64, 8.33, 31.3], [-3.55, 11.83, 31.45], [-6.69, 6.59, 31.48], [-2.25, 8.46, 31.27], [-4.75, 12.74, 30.32], [-4.3, 7.36, 30.33]], "largest_force_eV_per_A": 0.066}, "run_times": ["structure search with the learned potential PET-MAD and D3 (200 atoms): 738 s on 16 vCPUs (AMD EPYC).", "r²SCAN+rVV10 potentials and edges of a bulk crystal in our DFT code, 2 runs (2 to 20 atoms): 4 to 6 s each on 16 vCPUs (AMD EPYC).", "HSE06 band edges of a bulk crystal in our DFT code (2 atoms): 9 s on 16 vCPUs (AMD EPYC).", "HSE06 band edges of a bulk crystal in our DFT code (20 atoms): 12 s on 60 vCPUs (AMD EPYC).", "r²SCAN+rVV10 relaxation of a slab in our DFT code, 5 runs (60 to 200 atoms): 73 to 482 s each on 16 vCPUs (AMD EPYC, Intel Xeon).", "r²SCAN+rVV10 single point of a slab in our DFT code, 5 runs (60 to 200 atoms): 56 to 629 s each on 16 vCPUs (AMD EPYC, Intel Xeon)."]}